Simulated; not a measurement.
{"material": "amorphous Si₉₀Ti₁₀ oxide", "family": "silicate, aluminate and oxynitride glasses", "design": {"Al": 0, "Mg": 0, "Sr": 0, "La": 0, "Y": 0, "Sc": 0, "Ta": 0, "Ti": 10, "nitrogen": 0}, "nominal_atomic_percent": {"Si": 30.0, "Ti": 3.33, "O": 66.67}, "method": "One small cell of this glass, which a learned potential quenched from the melt. r²SCAN in the DFT code relaxed the atoms without spin, in a cell whose volume the potential had set, and HSE06 was run on the result. A gap lies between a cell's highest filled and lowest empty levels at Γ, so tail and defect states count. The formation energy is from the elements' crystals and O₂ and N₂ molecules, with no correction. The quench is many orders of magnitude faster than any real melt's, and the glass has no hydrogen or pores, so a deposited film may be denser or lighter. This composition may crystallise or unmix when it is really melted.", "check_against_measurements": "None of these values has been checked against measurements.", "atoms_in_the_cell": {"O": 54, "Si": 24, "Ti": 3}, "shows_crystalline_order": false, "formation_energy_ev_per_atom": -2.943, "r2scan_gap_ev": 3.306, "hse06_gap_ev": 4.629, "relaxation": {"converged": true, "steps": 6, "energy_change_ev": -0.127, "largest_force_left_ev_per_angstrom": 0.029}, "structure_from_the_learned_potential": {"cubic_cell_side_angstrom": 10.761, "positions_angstrom": {"O": [[9.702, 7.849, 2.475], [2.095, 4.533, 0.989], [3.133, 8.954, 9.216], [3.74, 9.778, 3.765], [4.206, 3.248, 1.66], [6.807, 7.867, 1.844], [3.23, 0.179, 7.355], [9.335, 10.623, 3.524], [1.333, 2.749, 5.755], [9.402, 0.244, 9.534], [5.366, 9.685, 0.62], [1.401, 8.761, 2.986], [9.472, 6.495, 8.233], [6.609, 3.915, 0.967], [9.386, 5.156, 5.884], [8.755, 6.649, 0.137], [2.146, 2.993, 3.226], [10.733, 0.531, 0.936], [0.404, 6.174, 3.509], [0.032, 7.468, 5.738], [8.439, 2.299, 2.191], [1.051, 6.974, 1.045], [5.815, 8.428, 4.837], [8.51, 5.0, 2.335], [9.011, 3.64, 0.076], [9.537, 3.905, 8.292], [7.858, 6.833, 4.242], [5.056, 2.068, 7.41], [6.928, 6.356, 9.109], [6.244, 10.224, 3.06], [1.352, 0.08, 9.352], [4.771, 3.351, 9.817], [6.691, 10.728, 9.408], [3.594, 1.775, 5.192], [5.216, 5.949, 4.625], [0.272, 2.363, 9.796], [2.603, 6.393, 9.828], [0.34, 5.033, 10.04], [2.933, 3.515, 7.907], [6.685, 6.712, 6.609], [3.306, 5.343, 3.089], [5.426, 4.638, 7.689], [5.362, 0.052, 5.631], [8.317, 8.638, 9.316], [4.536, 7.041, 8.162], [0.857, 4.975, 7.145], [1.794, 9.34, 5.546], [7.947, 10.104, 0.877], [5.819, 1.496, 0.573], [3.102, 4.66, 5.647], [1.6, 0.583, 3.959], [3.982, 0.529, 9.784], [1.985, 7.477, 7.49], [2.735, 7.075, 5.004]], "Si": [[4.538, 3.394, 8.214], [5.263, 9.836, 4.329], [10.191, 3.73, 9.771], [0.542, 7.467, 2.492], [2.929, 4.017, 2.252], [6.567, 9.439, 1.679], [8.153, 3.693, 1.427], [10.004, 5.176, 7.393], [1.529, 5.744, 0.095], [2.873, 10.508, 8.891], [8.114, 10.107, 9.911], [1.621, 7.793, 5.964], [0.098, 0.788, 10.103], [6.42, 6.965, 5.038], [8.4, 7.001, 9.355], [3.063, 7.444, 8.69], [4.307, 1.002, 6.432], [5.416, 0.236, 10.422], [2.133, 2.011, 4.516], [2.012, 3.969, 6.629], [2.124, 9.802, 4.023], [5.873, 6.174, 7.9], [5.329, 3.04, 0.541], [3.597, 5.774, 4.604]], "Ti": [[8.309, 6.793, 1.894], [9.213, 0.599, 2.061], [9.73, 6.457, 4.67]]}}, "structure_relaxed_by_dft": {"cubic_cell_side_angstrom": 10.761, "positions_angstrom": {"O": [[9.704, 7.811, 2.482], [2.1, 4.522, 0.993], [3.13, 8.951, 9.22], [3.72, 9.786, 3.789], [4.218, 3.243, 1.672], [6.809, 7.866, 1.847], [3.248, 0.158, 7.346], [9.417, 10.66, 3.439], [1.322, 2.76, 5.757], [9.398, 0.248, 9.554], [5.361, 9.685, 0.615], [1.386, 8.753, 3.007], [9.479, 6.5, 8.217], [6.606, 3.931, 0.945], [9.415, 5.157, 5.889], [8.779, 6.673, 0.103], [2.159, 2.992, 3.241], [0.02, 0.511, 0.936], [0.41, 6.164, 3.539], [0.024, 7.471, 5.734], [8.406, 2.318, 2.229], [1.055, 6.955, 1.064], [5.784, 8.421, 4.835], [8.489, 5.04, 2.302], [9.012, 3.638, 0.087], [9.537, 3.913, 8.296], [7.862, 6.836, 4.28], [5.059, 2.061, 7.417], [6.93, 6.354, 9.109], [6.227, 10.219, 3.056], [1.357, 0.085, 9.328], [4.76, 3.358, 9.815], [6.688, 10.728, 9.403], [3.584, 1.77, 5.205], [5.217, 5.949, 4.655], [0.275, 2.355, 9.78], [2.589, 6.384, 9.824], [0.334, 5.031, 10.041], [2.936, 3.502, 7.904], [6.685, 6.731, 6.627], [3.321, 5.341, 3.09], [5.419, 4.639, 7.682], [5.367, 0.047, 5.636], [8.301, 8.644, 9.292], [4.523, 7.028, 8.16], [0.873, 4.977, 7.17], [1.777, 9.346, 5.554], [7.93, 10.105, 0.873], [5.812, 1.499, 0.562], [3.104, 4.656, 5.654], [1.585, 0.59, 3.97], [3.986, 0.526, 9.77], [1.983, 7.478, 7.484], [2.73, 7.077, 4.996]], "Si": [[4.541, 3.388, 8.212], [5.255, 9.841, 4.333], [10.182, 3.716, 9.777], [0.55, 7.447, 2.512], [2.939, 4.011, 2.264], [6.552, 9.437, 1.677], [8.139, 3.688, 1.444], [10.02, 5.171, 7.403], [1.527, 5.733, 0.102], [2.873, 10.507, 8.879], [8.109, 10.115, 9.9], [1.62, 7.794, 5.956], [0.109, 0.78, 10.114], [6.422, 6.968, 5.05], [8.396, 7.017, 9.324], [3.055, 7.436, 8.688], [4.317, 1.001, 6.43], [5.42, 0.232, 10.413], [2.127, 2.014, 4.53], [2.017, 3.962, 6.634], [2.103, 9.812, 4.035], [5.868, 6.172, 7.902], [5.332, 3.043, 0.535], [3.607, 5.773, 4.612]], "Ti": [[8.316, 6.807, 1.84], [9.218, 0.627, 2.012], [9.727, 6.451, 4.68]]}}, "run_times": ["a learned potential's quench at 7 K/ps in LAMMPS, 4 melts to a run, 4 runs (399 atoms): 2,627 to 3,083 s each on 4 vCPUs (Intel Xeon).", "a learned potential's quench of 6 small cells in LAMMPS (81 atoms): 239 s on 4 vCPUs (AMD EPYC).", "r²SCAN relaxation, 6 runs (78 to 81 atoms): 16 to 62 s each on 16 vCPUs (AMD EPYC, Intel Xeon).", "r²SCAN single point, 6 runs (78 to 81 atoms): 6 to 16 s each on 16 vCPUs (AMD EPYC, Intel Xeon).", "HSE06 single point, 6 runs (78 to 81 atoms): 13 to 71 s each on 16 vCPUs (AMD EPYC, Intel Xeon)."]}